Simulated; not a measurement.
{"material": "Fm-3m VH₂(110) on Fdd2 Ag₂O₃(010)", "family": "metals on semiconductors and insulators", "design": {"substrate": "Ag2O3", "film": "VH2", "fit": 1}, "method": "One abrupt interface between two stoichiometric slabs in vacuum, at 0 K, with the film strained to the substrate. Indices are on the axes of each space group's standard setting. Each crystal was relaxed beforehand in r²SCAN+rVV10 in VASP. The learned potential PET-MAD ranked its faces and endings, and with D3 chose the arrangement, and but for magnetic metals and some other magnets set the film's thinning and inner displacements and each slab's far face, which DFT holds as they are. r²SCAN+rVV10 in our DFT code (PAW, 480 eV, dipole correction) relaxed up to 6 Å on each side of the interface, and the same atoms of each slab alone, for up to three pairs of endings. The values are those of the pair with the highest work of separation less the cost of its two cuts, which is the potential's less what the bare slabs gain in DFT. Band edges are those of the unstrained bulk crystals in HSE06, plus any spin–orbit shift from r²SCAN in VASP, lined up by the atoms' potentials in each slab's middle, and followed to the interface along any field there.", "check_against_measurements": {"summary": "The barriers were compared with published measurements on 249 pairs, whatever face was measured and with a pair's two barriers related by its measured gap, and were 0.45 eV off for electrons and 0.53 for holes (root mean square), with the largest misses on wide gaps. Their differences between two substrates under one metal beat predicting none, though for electrons only narrowly without the gaps of over 5 eV, but those between two metals on one substrate didn't: they were 0.44 eV off against 0.38, though 70% of those measured at 0.2 eV or more had the right sign. The works were compared with those of 62 pairs, mostly from liquid drops on ceramics or glass and then raised by 28% (the median by which the solid metals' calculated surface energies exceed their liquids' measured surface tensions), and were 0.76 J/m² too high on average, most of all on nitrides, SiC and diamond, and their differences were worse than predicting none (1.04 against 0.54 J/m²). The dipole is unchecked. Where two metals' barriers were calculated to differ by 0.65 eV or more, the measured difference was typically a third of that, so a ranking of metals is the calculation's, and may not hold in real contacts. The 25 electron barriers that were calculated at 0.6 eV or less, with 1.5 eV or more for holes, were 0.5 eV too low on average. About a fifth of the library was added after this comparison: most of its magnets, ordered alloys and semimetals, every crystal of over 24 atoms, and those with Pr, Nd or a noble gas. Eleven electron barriers with those metals, seven of them Cr's, were then 0.77 eV off, or 0.43 without Cr on BN, which was 2.2 eV too low. Three more were stopped unfinished.", "properties": {"electron barrier": {"bar": "missed, with an error in a change of substrate of 0.63 eV, against a bar of 0.40 and 1.31 for predicting no change", "least_change_taken_as_resolved": "0.65 eV"}, "hole barrier": {"bar": "missed, with an error in a change of substrate of 0.80 eV, against a bar of 0.40 and 1.71 for predicting no change", "least_change_taken_as_resolved": "0.8 eV"}}, "failed": {"a barrier's change between two metals on one substrate": "an error of 0.44 eV, against a bar of 0.40 and 0.38 for predicting no change", "work of separation": "an error in a change of 1.04 J/m², against a bar of 0.45 and 0.54 for predicting no change"}}, "known_limit": "Against measurements of liquid metals on crystals with a gap, this method's works of separation did worse than predicting no change. They are those of ideal, clean faces, and can be many times the measured ones, above all on diamond, SiC and nitrides. Our DFT code often warns that a k-mesh, which is shifted off Γ, lacks the crystal's symmetry. For 107 bulk crystals with that warning, the HSE06 gaps were within 0.1 eV of VASP's. Its effect on the slabs is untested.", "warnings": ["VH₂ is taken to have no magnetic order, and so has no spin here, whether or not r²SCAN would give it a moment.", "Nothing tests how far the two crystals would react in time, or whether this interface could be grown. Other faces, endings or oxygen contents can give very different values."], "caution": "Some of these results are doubtful; see the notes after them.", "substrate": {"formula": "Ag2O3", "space_group": "Fdd2", "lattice_lengths_A": [10.478, 12.9, 3.621], "face": "(010)", "cells_in_the_ending": 1, "outer_planes_before_relaxing": "O, Ag at 0.5 Å, O at 1.1 Å, Ag at 1.7 Å", "on_the_relaxed_bare_face": "each element's outermost atom lies at a depth of 0.0 Å for O and 0.5 Å for Ag", "hse06_gap_eV": 1.7, "r2scan_rvv10_gap_without_spin_orbit_coupling_eV": 0.71, "spin_orbit_coupling_included": true, "bare_ionisation_energy_eV": 7.61, "bare_electron_affinity_eV": 5.91}, "film": {"formula": "VH2", "space_group": "Fm-3m", "lattice_lengths_A": [4.182, 4.182, 4.182], "face": "(110)", "cells_in_the_ending": 1, "outer_planes_before_relaxing": "VH₂, VH₂ at 1.5 Å, VH₂ at 3.0 Å", "on_the_relaxed_bare_face": "each element's outermost atom lies at a depth of 0.0 Å for H and 0.4 Å for V", "note": "The lattice lengths are the unstrained crystal's, and the bare levels the strained film's.", "bare_work_function_eV": 3.93}, "fit": "6 cells of VH₂(110) on 4 of Ag₂O₃(010), with [1-1-1] along [001], in 75.9 Å² and 266 atoms; the film is strained by +2.3% and +0.0% in the plane and −0.7% along its normal", "values": {"electron_barrier_eV": 0.36, "hole_barrier_eV": 1.34, "work_of_separation_J_per_m2": 6.83, "shortest_distance_across_A": 0.98, "interface_dipole_eV": -2.34}, "standard_errors": {}, "definitions": {"electron_barrier_eV": "The substrate's conduction edge less the Fermi level.", "hole_barrier_eV": "The Fermi level less the substrate's valence edge.", "work_of_separation_J_per_m2": "The energy to part the interface into two relaxed slabs, with the film still strained.", "shortest_distance_across_A": "The shortest distance between an atom of the substrate and one of the film.", "interface_dipole_eV": "How far joining raises the film's levels against the substrate's, from where a common vacuum level puts them."}, "search": ["the learned potential PET-MAD, with D3's dispersion, relaxed 32 placings, and has a work of separation of 7.05 J/m² for this one", "Ag₂O₃ ends, before relaxing and in one cell of its face, in O, Ag at 0.5 Å, O at 1.1 Å, Ag at 1.7 Å", "VH₂ ends, before relaxing and in one cell of its face, in VH₂, VH₂ at 1.5 Å, VH₂ at 3.0 Å"], "other_endings": [], "bonding": "shortest distance across 0.98 Å (H–O, the film's atom first); contacts within 1.17 times their covalent radii and 0.7 Å of both atoms' shortest: H–O 1.3 per nm² at 0.98 Å, V–O 11.9 per nm² at 1.58–1.97 Å", "structure": {"cell_A": [[-7.242, 0.0, 0.0], [0.0, -10.478, 0.0], [0.0, 0.0, 46.08]], "symbols": "O Ag O Ag O O Ag O Ag O O Ag O Ag O O Ag O Ag O O Ag O Ag O O Ag O Ag O O Ag O Ag O O Ag O Ag O O Ag O Ag O O Ag O Ag O O Ag O Ag O O Ag O Ag O O Ag O Ag O O Ag O Ag O O Ag O Ag O O Ag O Ag O O Ag O Ag O O Ag O Ag O O Ag O Ag O O Ag O Ag O O Ag O Ag O O Ag O Ag O O Ag O Ag O O Ag O Ag O O Ag O Ag O O Ag O Ag O O Ag O Ag O O Ag O Ag O V H H V H H V H H V H H V H H V H H V H H V H H V H H V H H V H H V H H V H H V H H V H H V H H V H H V H H V H H V H H V H H V H H V H H V H H V H H V H H V H H V H H V H H V H H V H H V H H V H H V H H V H H V H H V H H V H H V H H V H H V H H V H H", "substrate_atoms": 140, "positions_from_the_learned_potential_A": [[-2.82, -2.61, 6.71], [-4.2, -1.3, 7.18], [-3.83, -5.21, 7.46], [-2.63, -3.8, 8.28], [-4.86, -2.46, 8.86], [-2.23, -5.06, 9.87], [-5.43, -1.25, 10.36], [-3.07, -2.62, 10.98], [-5.45, -4.02, 11.57], [-5.84, -0.18, 12.02], [-4.94, -2.8, 13.12], [-6.33, -1.38, 13.58], [-2.15, -5.24, 14.19], [-4.52, -3.86, 14.79], [-3.13, -2.44, 15.25], [-4.03, -5.06, 16.35], [-3.62, -1.24, 16.81], [-4.87, -2.62, 17.41], [-3.62, -4.0, 18.01], [-4.03, -0.18, 18.47], [-3.13, -2.8, 19.57], [-4.52, -1.38, 20.03], [-3.96, -5.24, 20.64], [-2.71, -3.86, 21.24], [-4.94, -2.44, 21.7], [-2.22, -5.06, 22.8], [-5.45, -1.23, 23.27], [-3.06, -2.65, 23.91], [-5.39, -4.05, 24.5], [-5.93, -0.25, 25.02], [-5.12, -3.21, 26.3], [-0.07, -1.65, 26.01], [-1.68, -6.32, 28.73], [-3.17, -4.4, 27.18], [-2.7, -2.58, 28.77], [-6.44, -2.61, 6.71], [-0.58, -1.3, 7.18], [-0.21, -5.21, 7.46], [-6.26, -3.8, 8.28], [-1.24, -2.46, 8.86], [-5.85, -5.06, 9.87], [-1.81, -1.25, 10.36], [-6.69, -2.62, 10.98], [-1.83, -4.02, 11.57], [-2.22, -0.18, 12.02], [-1.32, -2.8, 13.12], [-2.71, -1.38, 13.58], [-5.77, -5.24, 14.19], [-0.9, -3.86, 14.79], [-6.75, -2.44, 15.25], [-0.41, -5.06, 16.35], [-7.24, -1.24, 16.81], [-1.25, -2.62, 17.41], [-7.24, -4.0, 18.01], [-0.41, -0.18, 18.47], [-6.75, -2.8, 19.57], [-0.9, -1.38, 20.03], [-0.34, -5.24, 20.64], [-6.33, -3.86, 21.24], [-1.32, -2.44, 21.7], [-5.84, -5.06, 22.8], [-1.83, -1.24, 23.26], [-6.68, -2.65, 23.94], [-1.78, -4.04, 24.49], [-2.34, -0.27, 24.99], [-1.5, -3.22, 26.29], [-3.77, -1.63, 25.94], [-4.46, -5.16, 28.83], [-6.9, -4.58, 27.04], [-6.82, -3.17, 28.84], [-1.01, -7.85, 6.71], [-2.39, -6.54, 7.18], [-2.02, -10.45, 7.46], [-0.82, -9.04, 8.28], [-3.05, -7.7, 8.86], [-0.42, -10.3, 9.87], [-3.62, -6.48, 10.36], [-1.26, -7.86, 10.98], [-3.64, -9.26, 11.57], [-4.03, -5.42, 12.02], [-3.13, -8.04, 13.12], [-4.52, -6.62, 13.58], [-0.34, 0.0, 14.19], [-2.71, -9.09, 14.79], [-1.32, -7.68, 15.25], [-2.22, -10.3, 16.35], [-1.81, -6.47, 16.81], [-3.06, -7.86, 17.41], [-1.81, -9.24, 18.01], [-2.22, -5.42, 18.47], [-1.32, -8.04, 19.57], [-2.71, -6.62, 20.03], [-2.15, 0.0, 20.64], [-0.9, -9.09, 21.24], [-3.13, -7.68, 21.7], [-0.41, -10.3, 22.8], [-3.64, -6.47, 23.28], [-1.27, -7.86, 23.93], [-3.61, -9.27, 24.48], [-4.09, -5.5, 25.05], [-3.31, -8.46, 26.3], [-5.54, -6.85, 25.98], [-1.28, -0.41, 28.89], [-1.54, -9.81, 26.96], [-1.29, -8.56, 30.28], [-4.63, -7.85, 6.71], [-6.01, -6.54, 7.18], [-5.64, -10.45, 7.46], [-4.45, -9.04, 8.28], [-6.67, -7.7, 8.86], [-4.04, -10.3, 9.87], [-0.0, -6.48, 10.36], [-4.88, -7.86, 10.98], [-0.02, -9.26, 11.57], [-0.41, -5.42, 12.02], [-6.75, -8.04, 13.12], [-0.9, -6.62, 13.58], [-3.96, 0.0, 14.19], [-6.33, -9.09, 14.79], [-4.94, -7.68, 15.25], [-5.84, -10.3, 16.35], [-5.43, -6.47, 16.81], [-6.68, -7.86, 17.41], [-5.43, -9.24, 18.01], [-5.84, -5.42, 18.47], [-4.94, -8.04, 19.57], [-6.33, -6.62, 20.03], [-5.77, 0.0, 20.64], [-4.52, -9.09, 21.24], [-6.75, -7.68, 21.7], [-4.03, -10.3, 22.8], [-0.02, -6.46, 23.27], [-4.88, -7.87, 23.93], [-7.23, -9.27, 24.47], [-0.49, -5.5, 25.05], [-6.96, -8.43, 26.26], [-1.93, -6.86, 26.01], [-4.19, -10.3, 28.88], [-5.23, -9.68, 27.07], [-6.26, -8.14, 28.82], [-6.95, -8.32, 38.89], [-1.44, -8.34, 39.37], [-2.65, -10.15, 39.35], [-1.85, -9.37, 37.89], [-1.2, -0.53, 37.72], [-0.1, -9.47, 37.7], [-6.72, -8.46, 36.33], [-1.29, -8.48, 36.34], [-2.46, -10.21, 36.34], [-1.87, -9.35, 34.89], [-1.27, -0.61, 34.89], [-0.06, -9.36, 34.89], [-6.7, -8.46, 33.43], [-1.26, -8.45, 33.43], [-2.49, -10.25, 33.45], [-1.89, -9.36, 31.96], [-1.26, -0.59, 31.93], [-0.05, -9.39, 32.04], [-6.66, -8.36, 30.33], [-1.2, -10.05, 29.37], [-2.61, -10.45, 30.79], [-6.95, -3.08, 38.89], [-1.44, -3.11, 39.37], [-2.65, -4.91, 39.35], [-1.85, -4.13, 37.89], [-1.2, -5.77, 37.72], [-0.1, -4.23, 37.7], [-6.72, -3.22, 36.33], [-1.29, -3.24, 36.34], [-2.46, -4.97, 36.34], [-1.87, -4.11, 34.89], [-1.27, -5.85, 34.89], [-0.06, -4.12, 34.89], [-6.71, -3.23, 33.44], [-1.27, -3.21, 33.43], [-2.48, -5.01, 33.44], [-1.89, -4.11, 31.95], [-1.27, -5.85, 31.94], [-0.07, -4.13, 32.01], [-6.74, -3.2, 30.44], [-1.3, -3.3, 30.53], [-2.5, -4.93, 30.54], [-2.12, -6.58, 38.89], [-3.86, -6.6, 39.37], [-5.06, -8.4, 39.35], [-4.26, -7.62, 37.89], [-3.61, -9.26, 37.72], [-2.52, -7.73, 37.7], [-1.89, -6.72, 36.33], [-3.7, -6.73, 36.34], [-4.88, -8.47, 36.34], [-4.28, -7.6, 34.89], [-3.68, -9.34, 34.89], [-2.47, -7.61, 34.89], [-1.87, -6.72, 33.42], [-3.68, -6.69, 33.44], [-4.89, -8.49, 33.43], [-4.27, -7.6, 31.95], [-3.68, -9.31, 32.03], [-2.48, -7.61, 32.01], [-1.78, -6.73, 30.27], [-3.67, -6.78, 30.5], [-4.77, -8.5, 30.58], [-2.12, -1.34, 38.89], [-3.86, -1.36, 39.37], [-5.06, -3.16, 39.35], [-4.26, -2.39, 37.89], [-3.61, -4.02, 37.72], [-2.52, -2.49, 37.7], [-1.89, -1.48, 36.33], [-3.7, -1.49, 36.34], [-4.88, -3.23, 36.34], [-4.28, -2.36, 34.89], [-3.68, -4.1, 34.89], [-2.47, -2.37, 34.89], [-1.88, -1.48, 33.38], [-3.68, -1.47, 33.43], [-4.9, -3.26, 33.44], [-4.3, -2.38, 31.96], [-3.7, -4.09, 32.01], [-2.48, -2.37, 31.86], [-2.07, -1.7, 29.93], [-3.84, -1.55, 30.52], [-4.88, -3.25, 30.55], [-4.53, -4.83, 38.89], [-6.27, -4.85, 39.37], [-0.23, -6.66, 39.35], [-6.67, -5.88, 37.89], [-6.02, -7.51, 37.72], [-4.93, -5.98, 37.7], [-4.3, -4.97, 36.33], [-6.12, -4.98, 36.34], [-0.05, -6.72, 36.34], [-6.7, -5.85, 34.89], [-6.1, -7.59, 34.89], [-4.88, -5.86, 34.89], [-4.29, -4.98, 33.44], [-6.09, -4.95, 33.43], [-0.06, -6.74, 33.43], [-6.7, -5.84, 31.93], [-6.09, -7.57, 31.97], [-4.88, -5.87, 32.0], [-4.32, -5.02, 30.42], [-6.15, -4.99, 30.53], [-7.21, -6.62, 30.47], [-4.53, -10.07, 38.89], [-6.27, -10.09, 39.37], [-0.23, -1.42, 39.35], [-6.67, -0.64, 37.89], [-6.02, -2.27, 37.72], [-4.93, -0.74, 37.7], [-4.3, -10.21, 36.33], [-6.12, -10.22, 36.34], [-0.05, -1.48, 36.34], [-6.7, -0.62, 34.89], [-6.1, -2.35, 34.89], [-4.88, -0.62, 34.89], [-4.29, -10.22, 33.45], [-6.09, -10.19, 33.45], [-0.06, -1.52, 33.44], [-6.71, -0.62, 31.97], [-6.09, -2.34, 32.02], [-4.9, -0.66, 32.04], [-4.31, -10.26, 30.49], [-6.18, -10.21, 30.5], [-0.08, -1.54, 30.6]], "relaxed_positions_A": [[-2.82, -2.61, 6.71], [-4.2, -1.3, 7.18], [-3.83, -5.21, 7.46], [-2.63, -3.8, 8.28], [-4.86, -2.46, 8.86], [-2.23, -5.06, 9.87], [-5.43, -1.25, 10.36], [-3.07, -2.62, 10.98], [-5.45, -4.02, 11.57], [-5.84, -0.18, 12.02], [-4.94, -2.8, 13.12], [-6.33, -1.38, 13.58], [-2.15, -5.24, 14.19], [-4.52, -3.86, 14.79], [-3.13, -2.44, 15.25], [-4.03, -5.06, 16.35], [-3.62, -1.24, 16.81], [-4.87, -2.62, 17.41], [-3.62, -4.0, 18.01], [-4.03, -0.18, 18.47], [-3.13, -2.8, 19.57], [-4.52, -1.38, 20.03], [-3.96, -5.24, 20.64], [-2.71, -3.86, 21.24], [-4.94, -2.44, 21.7], [-2.22, -5.06, 22.8], [-5.45, -1.23, 23.27], [-3.06, -2.64, 23.91], [-5.4, -4.05, 24.49], [-5.98, -0.24, 25.01], [-5.14, -3.21, 26.3], [-0.09, -1.68, 26.03], [-1.67, -6.3, 28.73], [-3.2, -4.42, 27.16], [-2.66, -2.57, 28.79], [-6.44, -2.61, 6.71], [-0.58, -1.3, 7.18], [-0.21, -5.21, 7.46], [-6.26, -3.8, 8.28], [-1.24, -2.46, 8.86], [-5.85, -5.06, 9.87], [-1.81, -1.25, 10.36], [-6.69, -2.62, 10.98], [-1.83, -4.02, 11.57], [-2.22, -0.18, 12.02], [-1.32, -2.8, 13.12], [-2.71, -1.38, 13.58], [-5.77, -5.24, 14.19], [-0.9, -3.86, 14.79], [-6.75, -2.44, 15.25], [-0.41, -5.06, 16.35], [-7.24, -1.24, 16.81], [-1.25, -2.62, 17.41], [-7.24, -4.0, 18.01], [-0.41, -0.18, 18.47], [-6.75, -2.8, 19.57], [-0.9, -1.38, 20.03], [-0.34, -5.24, 20.64], [-6.33, -3.86, 21.24], [-1.32, -2.44, 21.7], [-5.84, -5.06, 22.8], [-1.82, -1.23, 23.26], [-6.68, -2.64, 23.92], [-1.79, -4.05, 24.47], [-2.36, -0.28, 25.01], [-1.51, -3.25, 26.29], [-3.75, -1.67, 25.97], [-4.44, -5.19, 28.83], [-6.93, -4.64, 27.04], [-6.77, -3.29, 28.85], [-1.01, -7.85, 6.71], [-2.39, -6.54, 7.18], [-2.02, -10.45, 7.46], [-0.82, -9.04, 8.28], [-3.05, -7.7, 8.86], [-0.42, -10.3, 9.87], [-3.62, -6.48, 10.36], [-1.26, -7.86, 10.98], [-3.64, -9.26, 11.57], [-4.03, -5.42, 12.02], [-3.13, -8.04, 13.12], [-4.52, -6.62, 13.58], [-0.34, 0.0, 14.19], [-2.71, -9.09, 14.79], [-1.32, -7.68, 15.25], [-2.22, -10.3, 16.35], [-1.81, -6.47, 16.81], [-3.06, -7.86, 17.41], [-1.81, -9.24, 18.01], [-2.22, -5.42, 18.47], [-1.32, -8.04, 19.57], [-2.71, -6.62, 20.03], [-2.15, 0.0, 20.64], [-0.9, -9.09, 21.24], [-3.13, -7.68, 21.7], [-0.41, -10.3, 22.8], [-3.63, -6.46, 23.28], [-1.28, -7.84, 23.92], [-3.62, -9.27, 24.48], [-4.11, -5.5, 25.06], [-3.35, -8.46, 26.3], [-5.51, -6.91, 26.02], [-1.26, -0.42, 28.9], [-1.58, -9.8, 26.98], [-1.28, -8.56, 30.27], [-4.63, -7.85, 6.71], [-6.01, -6.54, 7.18], [-5.64, -10.45, 7.46], [-4.45, -9.04, 8.28], [-6.67, -7.7, 8.86], [-4.04, -10.3, 9.87], [-0.0, -6.48, 10.36], [-4.88, -7.86, 10.98], [-0.02, -9.26, 11.57], [-0.41, -5.42, 12.02], [-6.75, -8.04, 13.12], [-0.9, -6.62, 13.58], [-3.96, 0.0, 14.19], [-6.33, -9.09, 14.79], [-4.94, -7.68, 15.25], [-5.84, -10.3, 16.35], [-5.43, -6.47, 16.81], [-6.68, -7.86, 17.41], [-5.43, -9.24, 18.01], [-5.84, -5.42, 18.47], [-4.94, -8.04, 19.57], [-6.33, -6.62, 20.03], [-5.77, 0.0, 20.64], [-4.52, -9.09, 21.24], [-6.75, -7.68, 21.7], [-4.03, -10.3, 22.8], [-0.01, -6.46, 23.28], [-4.88, -7.86, 23.92], [-7.26, -9.26, 24.46], [-0.51, -5.51, 25.06], [-6.98, -8.45, 26.26], [-1.92, -6.89, 26.04], [-4.33, -10.3, 28.88], [-5.27, -9.88, 27.0], [-6.24, -8.12, 28.82], [-6.92, -8.34, 38.9], [-1.42, -8.36, 39.38], [-2.62, -10.16, 39.36], [-1.82, -9.39, 37.9], [-1.17, -0.54, 37.73], [-0.08, -9.49, 37.71], [-6.69, -8.48, 36.34], [-1.27, -8.49, 36.35], [-2.44, -10.23, 36.35], [-1.85, -9.36, 34.9], [-1.25, -0.62, 34.9], [-0.03, -9.37, 34.9], [-6.69, -8.48, 33.47], [-1.26, -8.46, 33.44], [-2.47, -10.26, 33.45], [-1.89, -9.36, 31.96], [-1.25, -0.6, 31.91], [-0.04, -9.39, 32.06], [-6.64, -8.31, 30.34], [-1.12, -10.06, 29.38], [-2.6, -10.37, 30.68], [-6.92, -3.1, 38.9], [-1.42, -3.12, 39.38], [-2.62, -4.93, 39.36], [-1.82, -4.15, 37.9], [-1.17, -5.78, 37.73], [-0.08, -4.25, 37.71], [-6.69, -3.24, 36.34], [-1.27, -3.26, 36.35], [-2.44, -4.99, 36.35], [-1.85, -4.13, 34.9], [-1.25, -5.86, 34.9], [-0.03, -4.13, 34.9], [-6.7, -3.24, 33.48], [-1.27, -3.22, 33.43], [-2.47, -5.01, 33.45], [-1.88, -4.13, 31.97], [-1.27, -5.85, 31.97], [-0.08, -4.14, 32.03], [-6.71, -3.24, 30.45], [-1.28, -3.33, 30.5], [-2.51, -4.93, 30.51], [-2.1, -6.59, 38.9], [-3.84, -6.62, 39.38], [-5.04, -8.42, 39.36], [-4.24, -7.64, 37.9], [-3.59, -9.27, 37.73], [-2.49, -7.74, 37.71], [-1.87, -6.73, 36.34], [-3.68, -6.75, 36.35], [-4.85, -8.48, 36.35], [-4.26, -7.62, 34.9], [-3.66, -9.36, 34.9], [-2.45, -7.63, 34.9], [-1.86, -6.73, 33.46], [-3.67, -6.7, 33.45], [-4.88, -8.5, 33.45], [-4.27, -7.61, 31.97], [-3.69, -9.32, 32.03], [-2.48, -7.61, 32.02], [-1.73, -6.71, 30.28], [-3.67, -6.81, 30.49], [-4.75, -8.49, 30.54], [-2.1, -1.36, 38.9], [-3.84, -1.38, 39.38], [-5.04, -3.18, 39.36], [-4.24, -2.4, 37.9], [-3.59, -4.04, 37.73], [-2.49, -2.51, 37.71], [-1.87, -1.49, 36.34], [-3.68, -1.51, 36.35], [-4.85, -3.24, 36.35], [-4.26, -2.38, 34.9], [-3.66, -4.12, 34.9], [-2.45, -2.39, 34.9], [-1.86, -1.49, 33.42], [-3.67, -1.49, 33.43], [-4.89, -3.26, 33.45], [-4.28, -2.4, 31.96], [-3.68, -4.1, 32.01], [-2.46, -2.37, 31.88], [-2.05, -1.71, 29.96], [-3.81, -1.56, 30.49], [-4.84, -3.26, 30.51], [-4.51, -4.85, 38.9], [-6.25, -4.87, 39.38], [-0.21, -6.67, 39.36], [-6.65, -5.9, 37.9], [-6.0, -7.53, 37.73], [-4.91, -6.0, 37.71], [-4.28, -4.99, 36.34], [-6.09, -5.0, 36.35], [-0.03, -6.74, 36.35], [-6.67, -5.87, 34.9], [-6.07, -7.61, 34.9], [-4.86, -5.88, 34.9], [-4.28, -4.97, 33.47], [-6.09, -4.97, 33.44], [-0.05, -6.75, 33.44], [-6.69, -5.85, 31.94], [-6.08, -7.57, 32.01], [-4.89, -5.9, 32.03], [-4.33, -5.06, 30.44], [-6.16, -5.0, 30.52], [-7.17, -6.56, 30.43], [-4.51, -10.09, 38.9], [-6.25, -10.11, 39.38], [-0.21, -1.43, 39.36], [-6.65, -0.66, 37.9], [-6.0, -2.29, 37.73], [-4.91, -0.76, 37.71], [-4.28, -10.22, 36.34], [-6.09, -10.24, 36.35], [-0.03, -1.5, 36.35], [-6.67, -0.63, 34.9], [-6.07, -2.37, 34.9], [-4.86, -0.64, 34.9], [-4.28, -10.22, 33.48], [-6.08, -10.2, 33.45], [-0.05, -1.52, 33.44], [-6.68, -0.63, 31.97], [-6.08, -2.35, 32.04], [-4.89, -0.68, 32.06], [-4.34, -10.27, 30.49], [-6.23, -10.21, 30.49], [-0.02, -1.53, 30.55]], "largest_force_eV_per_A": 0.052}, "notes_on_the_results": {"warnings": ["The slab of Ag₂O₃ carries a field, by which its levels are put 0.16 eV lower at the interface than in its middle. The values are less sure for that.", "Alone, the slab of Ag₂O₃ has states deep in its gap, as a face that isn't fully reconstructed does. Its bare levels, the dipole and the work may therefore be far from a real surface's, and so may the line-up where the crystals hardly bond.", "The joined cell has rearranged, moving an atom of O in Ag₂O₃ by 2.3 Å and an atom of H in VH₂ by 1.9 Å, and another search could end elsewhere.", "The crystals have begun to react or mix, and the values include that. These atoms have lost at least half of their shortest bonds to their own crystal, and are bonded to the other: 7 O of Ag₂O₃ (from Ag to V), 1 O of Ag₂O₃ (from Ag to H) and 1 H of VH₂ (from V to O)."]}, "run_times": ["structure search with the learned potential PET-MAD and D3 (266 atoms): 985 s on 16 vCPUs (Intel Xeon).", "r²SCAN+rVV10 potentials and edges of a bulk crystal in our DFT code (10 atoms): 10 s on 16 vCPUs (Intel Xeon).", "HSE06 band edges of a bulk crystal in our DFT code (10 atoms): 29 s on 16 vCPUs (Intel Xeon).", "r²SCAN+rVV10 relaxation of a slab in our DFT code, 3 runs (126 to 266 atoms): 113 to 566 s each on 16 vCPUs (Intel Xeon).", "r²SCAN+rVV10 single point of a slab in our DFT code (266 atoms): 405 s on 60 vCPUs (AMD EPYC).", "r²SCAN+rVV10 single point of a slab in our DFT code, 2 runs (126 to 140 atoms): 75 to 262 s each on 16 vCPUs (AMD EPYC)."]}